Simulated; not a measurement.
{"series": "Paramagnetic pairs with F on a site of O in polar orthorhombic HfO₂, at the charge +2", "what_changes": "its partner (a small v is a vacancy)", "about": "These values are gathered from the members' own records, and the series may have further members that aren't given here. A pair of members is compared in the methods that have both. The methods disagree on it if two put it in opposite orders, each by more than any stated margin, and it's otherwise too close to tell if one is within that margin. Signs are counted likewise. A percentage is null where the mean size is within the margin. Agreement between methods doesn't show that they're right.", "quantities": [{"quantity": "the principal hyperfine coupling of ¹⁷⁷Hf, for the shell and along the axis where it's largest in HSE06, in MHz", "methods_and_checks": ["These are calculated by DFT in VASP, in HSE06, a dielectric-dependent PBE0, r²SCAN and PBEsol, all at HSE06's static structure, with no spin–orbit coupling. Even in the hybrids, a small isotropic part can be off by tens of per cent or more for that reason, as each record's tests on radicals show. Each cell has one k-point. For the same spin density a coupling goes as 1/S. Against measured couplings, HSE06's median error in size was 7% for nuclei other than transition-metal guests' own, which passed our check, and 39% for those, which missed it: d³ and d⁵ ions were too small, and the d⁷ and d⁸ ions of Co, Ni and Cu too large."], "members": [{"member": "C_O, S = 1/2", "note": "on site 1 of O's 2 kinds (3 Hf at a mean 2.10 Å in the crystal) and site 1 of O's 2 kinds (3 Hf at a mean 2.10 Å in the crystal); its own record has a further note", "HSE06": 120.0, "DD-PBE0": 120.0, "r²SCAN": 116.0, "PBEsol": 115.0}, {"member": "Ti_Hf, S = 1/2", "note": "on site 1 of O's 2 kinds (3 Hf at a mean 2.10 Å in the crystal); its own record has a further note; the PAW file's error in its metal's a is large", "HSE06": -16.3, "DD-PBE0": -15.7, "r²SCAN": -16.6, "PBEsol": -13.4}], "agreement": {"margin": 1.0, "all methods": {"on_each_member's_sign": {"agree": 2, "disagree": 0}, "on_each_pair's_order": {"agree": 1, "disagree": 0}}, "DD-PBE0 against HSE06": {"on_each_member's_sign": {"agree": 2, "disagree": 0}, "on_each_pair's_order": {"agree": 1, "disagree": 0}, "mean_difference": 0.3, "mean_absolute_difference_as_percent_of_the_mean_size": 0.4, "mean_absolute_difference_in_changes_between_members_as_percent_of_their_mean_size": 0.4}, "r²SCAN against HSE06": {"on_each_member's_sign": {"agree": 2, "disagree": 0}, "on_each_pair's_order": {"agree": 1, "disagree": 0}, "mean_difference": -2.15, "mean_absolute_difference_as_percent_of_the_mean_size": 3.2, "mean_absolute_difference_in_changes_between_members_as_percent_of_their_mean_size": 2.7}, "PBEsol against HSE06": {"on_each_member's_sign": {"agree": 2, "disagree": 0}, "on_each_pair's_order": {"agree": 1, "disagree": 0}, "mean_difference": -1.05, "mean_absolute_difference_as_percent_of_the_mean_size": 5.8, "mean_absolute_difference_in_changes_between_members_as_percent_of_their_mean_size": 5.8}}}, {"quantity": "the principal hyperfine coupling of ¹⁷O, for the shell and along the axis where it's largest in HSE06, in MHz", "methods_and_checks": ["These are calculated by DFT in VASP, in HSE06, a dielectric-dependent PBE0, r²SCAN and PBEsol, all at HSE06's static structure, with no spin–orbit coupling. Even in the hybrids, a small isotropic part can be off by tens of per cent or more for that reason, as each record's tests on radicals show. Each cell has one k-point. For the same spin density a coupling goes as 1/S. Against measured couplings, HSE06's median error in size was 7% for nuclei other than transition-metal guests' own, which passed our check, and 39% for those, which missed it: d³ and d⁵ ions were too small, and the d⁷ and d⁸ ions of Co, Ni and Cu too large."], "members": [{"member": "C_O, S = 1/2", "note": "on site 1 of O's 2 kinds (3 Hf at a mean 2.10 Å in the crystal) and site 1 of O's 2 kinds (3 Hf at a mean 2.10 Å in the crystal); its own record has a further note", "HSE06": -63.3, "DD-PBE0": -62.2, "r²SCAN": -72.9, "PBEsol": -56.8}, {"member": "Ti_Hf, S = 1/2", "note": "on site 1 of O's 2 kinds (3 Hf at a mean 2.10 Å in the crystal); its own record has a further note; the PAW file's error in its metal's a is large", "HSE06": -249.0, "DD-PBE0": -241.0, "r²SCAN": -262.0, "PBEsol": -188.0}], "agreement": {"margin": 1.0, "all methods": {"on_each_member's_sign": {"agree": 2, "disagree": 0}, "on_each_pair's_order": {"agree": 1, "disagree": 0}}, "DD-PBE0 against HSE06": {"on_each_member's_sign": {"agree": 2, "disagree": 0}, "on_each_pair's_order": {"agree": 1, "disagree": 0}, "mean_difference": 4.55, "mean_absolute_difference_as_percent_of_the_mean_size": 2.9, "mean_absolute_difference_in_changes_between_members_as_percent_of_their_mean_size": 3.7}, "r²SCAN against HSE06": {"on_each_member's_sign": {"agree": 2, "disagree": 0}, "on_each_pair's_order": {"agree": 1, "disagree": 0}, "mean_difference": -11.3, "mean_absolute_difference_as_percent_of_the_mean_size": 7.2, "mean_absolute_difference_in_changes_between_members_as_percent_of_their_mean_size": 1.8}, "PBEsol against HSE06": {"on_each_member's_sign": {"agree": 2, "disagree": 0}, "on_each_pair's_order": {"agree": 1, "disagree": 0}, "mean_difference": 33.8, "mean_absolute_difference_as_percent_of_the_mean_size": 21.6, "mean_absolute_difference_in_changes_between_members_as_percent_of_their_mean_size": 29.3}}}]}